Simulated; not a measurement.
{"series": "Local modes of S_O(0) across hosts", "what_changes": "the host", "about": "These values are gathered from the members' own records, and the series may have further members that aren't given here. A pair of members is compared in the methods that have both. The methods disagree on it if two put it in opposite orders, each by more than any stated margin, and it's otherwise too close to tell if one is within that margin. Signs are counted likewise. A percentage is null where the mean size is within the margin. Agreement between methods doesn't show that they're right.", "quantities": [{"quantity": "the harmonic wavenumber of the highest local vibrational mode of the defect's light atoms and their neighbours, in cm⁻¹", "methods_and_checks": ["Plane-wave PAW DFT in VASP, by finite displacements, in cells of 64 to 224 sites. Each method relaxes the defect itself, on one fixed lattice. A mode counts as local only outside the host's phonon bands, so a defect with none may still vibrate faster than one whose mode lies in a gap between them. Another method's value is for the mode that is highest in r²SCAN, though it may not be that method's own highest. It's r²SCAN's value times their ratio, which may be from a smaller cell or fewer k-points. A small v is a vacancy. For modes of heavier atoms, r²SCAN passed a check against 45 measured lines in semiconductors, with none in an oxide. It found no mode for one. Its harmonic values of the rest were 2.0% off on average and 9% at worst, and its changes between defects in one host were 8% off, with the right sign in 269 of the 270 that were over 3%. HSE06 was about 2% off, and PBEsol and RPBE 3 to 4% too low."], "members": [{"member": "Hf₀.₅Zr₀.₅O₂ in hafnia's polar orthorhombic form, with Hf and Zr in alternate (001) planes", "note": "In r²SCAN no such mode was found."}, {"member": "bixbyite In₂O₃", "note": "In r²SCAN it lies in the gap between the host's phonon bands, from 259 to 290 cm⁻¹, but so near them that the longest longitudinal optical waves, which the cell lacks, may reach it. The light atom with the largest share is S (25%), which is nearest to In at 2.35 Å and In at 2.42 Å.", "r²SCAN": 274.0, "HSE06": 272.0, "PBEsol": 266.0, "RPBE": 273.0}, {"member": "crystalline InGaZnO₄, with Ga and Zn ordered in rows", "note": "In r²SCAN no such mode was found. Its form may be metastable in r²SCAN."}, {"member": "monoclinic HfO₂", "note": "In r²SCAN no such mode was found."}, {"member": "monoclinic ZrO₂", "note": "In r²SCAN no such mode was found."}, {"member": "wurtzite ZnO", "note": "In r²SCAN it lies in the gap between the host's phonon bands, from 269 to 379 cm⁻¹. The light atom with the largest share is S (69%), which is nearest to Zn at 2.24 Å and Zn at 2.24 Å.", "r²SCAN": 360.0, "HSE06": 367.0, "PBEsol": 355.0, "RPBE": 365.0}, {"member": "α-Al₂O₃", "note": "In r²SCAN no such mode was found."}, {"member": "α-quartz SiO₂", "note": "In r²SCAN no such mode was found."}, {"member": "β-Ga₂O₃", "note": "In r²SCAN no such mode was found."}], "agreement": {"margin": 10.0, "all methods": {"on_each_member's_sign": {"agree": 2, "disagree": 0}, "on_each_pair's_order": {"agree": 1, "disagree": 0}}, "HSE06 against r²SCAN": {"on_each_member's_sign": {"agree": 2, "disagree": 0}, "on_each_pair's_order": {"agree": 1, "disagree": 0}, "mean_difference": 2.5, "mean_absolute_difference_as_percent_of_the_mean_size": 1.4, "mean_absolute_difference_in_changes_between_members_as_percent_of_their_mean_size": 10.5}, "PBEsol against r²SCAN": {"on_each_member's_sign": {"agree": 2, "disagree": 0}, "on_each_pair's_order": {"agree": 1, "disagree": 0}, "mean_difference": -6.5, "mean_absolute_difference_as_percent_of_the_mean_size": 2.1, "mean_absolute_difference_in_changes_between_members_as_percent_of_their_mean_size": 3.5}, "RPBE against r²SCAN": {"on_each_member's_sign": {"agree": 2, "disagree": 0}, "on_each_pair's_order": {"agree": 1, "disagree": 0}, "mean_difference": 2.0, "mean_absolute_difference_as_percent_of_the_mean_size": 0.9, "mean_absolute_difference_in_changes_between_members_as_percent_of_their_mean_size": 7.0}}}]}